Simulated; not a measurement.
{"formula": "Y5CuBi3", "space_group": "P-62m", "property": "Bader charges", "method": {"name": "r²SCAN+rVV10, with Bader's analysis of the density", "program": "our DFT code", "known_error": "In our tests on over 100 crystals, our DFT code's and VASP's mean charges of an element differed by 0.01 e in the median, and by about 0.3 e at most, in perchlorates, where our DFT code's match a calculation with all the electrons."}, "notes": ["Sites are numbered by element in the order of the structure's list, and are given only where an element's atoms differ by 0.05 e or more.", "A Bader charge is not an oxidation state: in a salt it's usually smaller, and in an alloy it also counts how the atoms share the space.", "Our own script averages the atoms' charges, and gives any maximum of the density on a bond between two like atoms of a non-metal or metalloid to those atoms.", "Electrons between the atoms, as in an electride, count as an atom's unless the density has a maximum there.", "The values leave out spin–orbit coupling.", "The remaining notes are on the crystal's structure and ground state.", "r²SCAN+rVV10 can give a metal moments that are too large, or that the real one lacks, and can choose the wrong order."], "structure": {"cell": {"a": 9.247, "c": 6.425}, "sites": [["Y", "3f", 0.2437, 0, 0], ["Y", "3g", 0.7376, 0, 0.5], ["Y", "4h", "1/3", "2/3", 0.2506], ["Cu", "2e", 0, 0, 0.2862], ["Bi", "3f", 0.6089, 0, 0], ["Bi", "3g", 0.3834, 0, 0.5]], "relaxed_in": "r²SCAN+rVV10", "starting_structure": "a guess, made by putting other elements into another crystal's structure, and relaxing or resizing it with learned potentials"}, "values": {"mean_charges_e": {"Y": 1.39, "Cu": -1.34, "Bi": -1.87}, "charges_of_unlike_sites_e": {"Y1": 1.53, "Y2": 1.49, "Y3": 1.21}, "mean_basin_volumes_Å3": {"Y": 18.3, "Cu": 23.8, "Bi": 40.8}}, "ground_state": {"method": "r²SCAN+rVV10", "program": "our DFT code", "energy_above_hull_meV_per_atom": 38, "magnetic_order": "ferromagnetic"}, "run_times": {"this_property": ["Our DFT code, r²SCAN+rVV10 single point with Bader charges (18 atoms, 288 k-points, spin-polarised): 2.3 min on 16 vCPUs (AMD EPYC)."]}}